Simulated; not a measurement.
{"material": "P-43m Cu₃NbSe₄(110) on C2/c ZrMo₂O₈(001)", "family": "junctions of semiconductors and insulators", "design": {"substrate": "ZrMo2O8", "film": "Cu3NbSe4", "fit": 1}, "method": "One abrupt interface between two stoichiometric slabs in vacuum, at 0 K, with the film strained to the substrate. Indices are on the axes of each space group's standard setting. Each crystal was relaxed beforehand in r²SCAN+rVV10 in VASP. The learned potential PET-MAD ranked its faces and endings, and with D3 chose the arrangement, and but for magnetic metals and some other magnets set the film's thinning and inner displacements and each slab's far face, which DFT holds as they are. r²SCAN+rVV10 in our DFT code (PAW, 480 eV, dipole correction) relaxed up to 6 Å on each side of the interface, and the same atoms of each slab alone, for up to three pairs of endings. The values are those of the pair with the highest work of separation less the cost of its two cuts, which is the potential's less what the bare slabs gain in DFT. That pair's bare film is then compared, by its shape, with a table, made once beforehand, of the substrates that this library's calculations relaxed for the same cut of its face. Here the most like of them lies clearly above the lowest in a cell that tiles this one, of those with no more paired anions. So the film is also started from that lowest slab, strained to fit, and relaxed and run in the same way as the search's. It ends 0.14 J/m² lower, so the work of separation, the film's bare levels and the dipole are that film's. The field that carries the film's band edges to the interface in the joined cell is still fitted with the search's own film. Band edges are those of the unstrained bulk crystals in HSE06, plus any spin–orbit shift, lined up by the atoms' potentials in each slab's middle, and followed to the interface along any field there. The spin–orbit shifts of ZrMo₂O₈ and Cu₃NbSe₄ are from r²SCAN in VASP.", "check_against_measurements": {"summary": "The valence offsets were compared with published measurements on 103 pairs, whatever face was measured, and the conduction offsets on 40, many of them derived from measured gaps. They were 0.91 and 0.93 eV off (root mean square). Half of the valence offsets were within 0.38 eV, but 19 missed by over 1 eV, and the worst by 3.9 eV. Sorted afterwards, those with a face that is said to be made neutral by a partly filled plane, or with a warning of a field, did no better than predicting no change, and those with a gap of over 6 eV were about 1.2 eV off. The work and the dipole are unchecked. About a fifth of the library was added after this comparison: most of its magnets, ordered alloys and semimetals, every crystal of over 24 atoms, and those with Pr, Nd or a noble gas.", "properties": {"valence offset": {"bar": "missed, with a mean error in a change of 0.92 eV, against a bar of 0.35 and 1.76 for predicting no change", "least_change_taken_as_resolved": "0.95 eV"}, "conduction offset": {"bar": "missed, with a mean error in a change of 0.70 eV, against a bar of 0.35 and 1.42 for predicting no change", "least_change_taken_as_resolved": "0.95 eV"}}}, "warnings": ["Nothing tests how far the two crystals would react in time, or whether this interface could be grown. Other faces, endings or oxygen contents can give very different values."], "caution": "Some of these results are doubtful; see the notes after them.", "substrate": {"formula": "ZrMo2O8", "space_group": "C2/c", "lattice_lengths_A": [11.479, 7.852, 7.46], "face": "(001)", "cells_in_the_ending": 1, "outer_planes_before_relaxing": "O₂, O₂ at 0.8 Å, ZrMo₂ at 1.2 Å, O₂ at 1.6 Å", "on_the_relaxed_bare_face": "each element's outermost atom lies at a depth of 0.0 Å for O, 1.2 Å for Zr and 1.3 Å for Mo", "hse06_gap_eV": 4.33, "r2scan_rvv10_gap_without_spin_orbit_coupling_eV": 3.3, "spin_orbit_coupling_included": true, "bare_ionisation_energy_eV": 9.1, "bare_electron_affinity_eV": 4.77}, "film": {"formula": "Cu3NbSe4", "space_group": "P-43m", "lattice_lengths_A": [5.622, 5.622, 5.622], "face": "(110)", "cells_in_the_ending": 1, "outer_planes_before_relaxing": "CuSe, CuNbSe₂ at 2.0 Å (the cut goes through a plane of Cu₂Se₂, and leaves it partly filled, with CuSe)", "on_the_relaxed_bare_face": "each element's outermost atom lies at a depth of 0.0 Å for Se, 1.8 Å for Nb and 2.0 Å for Cu", "note": "The lattice lengths are the unstrained crystal's, and the bare levels the strained film's.", "hse06_gap_eV": 2.15, "r2scan_rvv10_gap_without_spin_orbit_coupling_eV": 1.51, "spin_orbit_coupling_included": true, "bare_ionisation_energy_eV": 7.11, "bare_electron_affinity_eV": 4.96}, "fit": "2 cells of Cu₃NbSe₄(110) on 2 of ZrMo₂O₈(001), with [1-10] along [010], in 90.1 Å² and 228 atoms; the film is strained by +2.1% and −1.2% in the plane and +0.2% along its normal", "values": {"valence_offset_eV": 3.58, "conduction_offset_eV": 1.4, "work_of_separation_J_per_m2": 0.35, "shortest_distance_across_A": 1.89, "interface_dipole_eV": null, "alignment": "staggered (type II), with the lower conduction edge in ZrMo₂O₈ and the higher valence edge in Cu₃NbSe₄"}, "standard_errors": {"valence_offset_eV": 0.2, "conduction_offset_eV": 0.2, "interface_dipole_eV": null}, "definitions": {"valence_offset_eV": "The film's valence edge less the substrate's.", "conduction_offset_eV": "The film's conduction edge less the substrate's.", "work_of_separation_J_per_m2": "The energy to part the interface into two relaxed slabs, with the film still strained.", "shortest_distance_across_A": "The shortest distance between an atom of the substrate and one of the film.", "interface_dipole_eV": "How far joining raises the film's levels against the substrate's, from where a common vacuum level puts them.", "standard_errors": "Rough allowances for tied endings, a field in a slab, charge in r²SCAN's bands or a semimetal's gap on the k-mesh. They aren't statistical, and leave out the method's own error."}, "search": ["the learned potential PET-MAD, with D3's dispersion, relaxed 32 placings, and has a work of separation of 0.63 J/m² for this one, against its own bare slabs", "ZrMo₂O₈ ends, before relaxing and in one cell of its face, in O₂, O₂ at 0.8 Å, ZrMo₂ at 1.2 Å, O₂ at 1.6 Å", "Cu₃NbSe₄ ends, before relaxing and in one cell of its face, in CuSe, CuNbSe₂ at 2.0 Å (the cut goes through a plane of Cu₂Se₂, and leaves it partly filled, with CuSe)"], "other_endings": [], "bonding": "shortest distance across 1.89 Å (Cu–O, the film's atom first); contacts within 1.17 times their covalent radii and 0.7 Å of both atoms' shortest: Cu–O 3.3 per nm² at 1.89–2.21 Å, Se–Zr 1.1 per nm² at 2.87 Å", "structure": {"cell_A": [[-4.434, 6.481, 0.0], [-9.474, -6.481, 0.0], [0.0, 0.0, 57.6]], "symbols": "O O O O Mo Zr Mo O O O O O O O O Mo Zr Mo O O O O O O O O Mo Zr Mo O O O O O O O O Mo Zr Mo O O O O O O O O Mo Zr Mo O O O O O O O O Mo Zr Mo O O O O O O O O Mo Zr Mo O O O O O O O O Mo Zr Mo O O O O O O O O Mo Zr Mo O O O O O O O O Mo Zr Mo O O O O O O O O Mo Zr Mo O O O O O O O O Mo Zr Mo O O O O Se Cu Cu Nb Se Se Se Cu Cu Se Cu Nb Se Se Se Cu Cu Se Cu Nb Se Se Se Cu Cu Se Cu Nb Se Se Se Cu Cu Se Cu Nb Se Se Se Cu Cu Se Cu Nb Se Se Cu Se Se Cu Cu Nb Se Se Se Cu Cu Se Cu Nb Se Se Se Cu Cu Se Cu Nb Se Se Se Cu Cu Se Cu Nb Se Se Se Cu Cu Se Cu Nb Se Se Se Cu Cu Se Cu Nb Se Se Cu Se", "substrate_atoms": 132, "positions_from_the_learned_potential_A": [[-2.48, 0.0, 7.05], [-9.35, -5.0, 7.22], [-10.57, -2.64, 8.0], [-5.38, 4.08, 7.84], [-3.75, -0.07, 8.3], [-7.48, -0.34, 8.29], [-9.19, -3.58, 8.32], [-12.39, -0.73, 8.02], [-4.15, 1.54, 8.67], [-9.34, -0.54, 9.49], [-9.82, -5.16, 9.54], [-9.03, -3.11, 10.27], [-4.53, 5.29, 10.31], [-2.98, 3.04, 10.9], [-11.22, -1.02, 11.1], [-9.79, -4.66, 11.43], [-9.12, -1.35, 11.46], [-3.26, 4.6, 11.46], [-1.68, 0.74, 11.72], [-5.96, 0.94, 12.02], [-9.96, -3.15, 12.51], [-4.95, 4.55, 12.63], [-12.24, -2.04, 13.4], [-9.75, -0.82, 13.51], [-4.27, 1.52, 14.06], [-1.58, 1.75, 14.33], [-4.47, 4.36, 14.54], [-10.59, -2.68, 14.59], [-2.94, 0.65, 14.64], [-8.51, -2.99, 14.85], [-7.32, -0.57, 15.12], [-3.15, 3.69, 15.67], [-10.58, -0.91, 15.78], [-2.94, 1.17, 16.55], [-10.37, -3.43, 16.67], [-6.2, 0.83, 17.22], [-5.01, 3.25, 17.49], [-10.58, -0.39, 17.7], [-2.93, 2.94, 17.74], [-9.05, -4.1, 17.79], [-11.95, -1.49, 18.0], [-9.26, -1.26, 18.27], [-3.77, 1.09, 18.82], [-10.76, -4.18, 18.93], [-6.05, 2.19, 19.71], [-3.56, 3.41, 19.82], [-7.54, -0.6, 20.03], [-11.77, -0.5, 20.64], [-10.26, -4.41, 20.85], [-4.38, 1.6, 20.89], [-3.58, 4.83, 21.04], [-2.3, 1.17, 21.23], [-10.59, -2.88, 21.47], [-8.91, -5.08, 21.95], [-4.17, 3.24, 22.26], [-12.89, -1.15, 22.97], [-4.24, 0.63, 23.02], [-9.29, -1.28, 23.7], [-1.1, 1.07, 23.84], [-4.23, 3.84, 24.19], [-6.26, 0.83, 23.86], [-2.62, 0.1, 23.83], [-5.54, 2.63, 24.6], [-2.92, 3.04, 24.97], [-4.37, 5.33, 25.15], [-3.1, 0.13, 25.49], [-9.43, 0.0, 7.05], [-6.83, 1.48, 7.22], [-8.05, 3.84, 8.0], [-7.9, -2.4, 7.84], [-10.7, -0.07, 8.3], [-0.53, -0.34, 8.29], [-6.67, 2.9, 8.32], [-5.44, -0.73, 8.02], [-11.1, 1.54, 8.67], [-2.38, -0.54, 9.49], [-7.3, 1.32, 9.54], [-6.51, 3.37, 10.27], [-7.06, -1.19, 10.31], [-5.5, -3.44, 10.9], [-4.27, -1.02, 11.1], [-7.27, 1.82, 11.43], [-2.17, -1.35, 11.46], [-5.78, -1.88, 11.46], [-8.64, 0.74, 11.72], [-8.48, -5.54, 12.02], [-7.44, 3.33, 12.51], [-7.47, -1.93, 12.63], [-5.29, -2.04, 13.4], [-2.79, -0.82, 13.51], [-11.22, 1.52, 14.06], [-8.53, 1.75, 14.33], [-6.99, -2.12, 14.54], [-8.07, 3.8, 14.59], [-9.89, 0.65, 14.64], [-5.99, 3.49, 14.85], [-4.8, 5.92, 15.12], [-5.67, -2.79, 15.67], [-3.63, -0.91, 15.78], [-9.89, 1.17, 16.55], [-7.85, 3.05, 16.67], [-8.72, -5.65, 17.22], [-7.53, -3.23, 17.49], [-3.63, -0.39, 17.7], [-5.46, -3.54, 17.74], [-6.53, 2.38, 17.79], [-4.99, -1.49, 18.0], [-2.3, -1.26, 18.27], [-10.73, 1.09, 18.82], [-8.24, 2.3, 18.93], [-8.57, -4.29, 19.71], [-6.08, -3.07, 19.82], [-4.99, 5.65, 20.62], [-4.92, -0.44, 20.65], [-7.77, 2.25, 20.81], [-11.35, 1.6, 20.83], [-6.34, -1.49, 20.78], [-9.22, 1.32, 21.26], [-8.07, 3.81, 21.35], [-6.43, 1.65, 22.0], [-7.11, -3.02, 21.96], [-6.63, -0.85, 22.62], [-11.1, 0.87, 22.87], [-6.56, 4.99, 23.42], [-8.26, 1.21, 24.3], [-6.97, -2.46, 23.82], [-8.56, -5.83, 24.04], [-9.82, 0.31, 24.05], [-8.11, -3.72, 24.35], [-5.48, -3.19, 24.12], [-6.72, -0.92, 25.0], [-11.04, 0.25, 25.32], [-11.56, -1.92, 50.55], [-4.19, 5.39, 50.06], [-5.57, 1.92, 48.56], [-3.18, 3.5, 48.6], [-5.53, 4.38, 48.45], [-3.28, 1.09, 48.59], [-9.26, -5.41, 46.56], [-2.13, 1.83, 46.59], [-4.25, 5.12, 46.54], [-11.46, -2.22, 46.6], [-3.33, -1.36, 44.58], [-0.97, 0.26, 44.58], [-3.27, 1.09, 44.58], [-5.46, 4.3, 44.58], [-11.48, -2.18, 42.58], [-4.3, 5.11, 42.58], [-2.09, 1.87, 42.59], [-9.26, -5.42, 42.59], [-5.55, 1.88, 40.59], [-3.18, 3.5, 40.59], [-5.49, 4.33, 40.59], [-3.24, 1.06, 40.59], [-9.26, -5.42, 38.6], [-2.09, 1.87, 38.59], [-4.3, 5.11, 38.6], [-11.48, -2.18, 38.6], [-3.33, -1.36, 36.61], [-0.97, 0.26, 36.61], [-3.27, 1.09, 36.61], [-5.46, 4.3, 36.61], [-11.48, -2.18, 34.61], [-4.3, 5.11, 34.61], [-2.09, 1.87, 34.62], [-9.26, -5.42, 34.61], [-5.55, 1.88, 32.62], [-3.18, 3.5, 32.62], [-5.49, 4.33, 32.62], [-3.24, 1.06, 32.62], [-9.33, -5.36, 30.61], [-2.15, 1.88, 30.6], [-4.33, 5.17, 30.61], [-11.5, -2.15, 30.64], [-3.25, -1.38, 28.72], [-0.99, 0.37, 28.57], [-3.34, 1.08, 28.65], [-5.36, 4.44, 28.56], [-2.35, 1.82, 26.54], [-9.42, -4.88, 26.73], [-6.83, 1.32, 50.55], [-8.92, 2.15, 50.06], [-10.31, -1.32, 48.56], [-7.92, 0.26, 48.6], [-10.27, 1.14, 48.45], [-8.02, -2.15, 48.59], [-4.52, -2.17, 46.56], [-6.86, -1.41, 46.59], [-8.98, 1.88, 46.54], [-6.73, 1.02, 46.6], [-8.07, -4.6, 44.58], [-5.7, -2.98, 44.58], [-8.01, -2.15, 44.58], [-10.19, 1.06, 44.58], [-6.74, 1.06, 42.58], [-9.04, 1.87, 42.58], [-6.82, -1.37, 42.59], [-4.52, -2.18, 42.59], [-10.29, -1.36, 40.59], [-7.92, 0.26, 40.59], [-10.23, 1.09, 40.59], [-7.98, -2.18, 40.59], [-4.52, -2.18, 38.6], [-6.82, -1.37, 38.59], [-9.04, 1.87, 38.6], [-6.74, 1.06, 38.6], [-8.07, -4.6, 36.61], [-5.7, -2.98, 36.61], [-8.01, -2.15, 36.61], [-10.19, 1.06, 36.61], [-6.74, 1.06, 34.61], [-9.04, 1.87, 34.61], [-6.82, -1.37, 34.62], [-4.52, -2.18, 34.61], [-10.29, -1.36, 32.62], [-7.92, 0.26, 32.62], [-10.23, 1.09, 32.62], [-7.98, -2.18, 32.62], [-4.45, -2.2, 30.71], [-6.72, -1.35, 30.66], [-9.05, 1.84, 30.68], [-6.73, 1.08, 30.64], [-8.09, -4.44, 28.71], [-5.58, -3.07, 28.7], [-7.82, -2.0, 28.58], [-10.32, 1.02, 28.8], [-6.41, -1.55, 26.74], [-4.21, -2.48, 26.82]], "relaxed_positions_A": [[-2.48, 0.0, 7.05], [-9.35, -5.0, 7.22], [-10.57, -2.64, 8.0], [-5.38, 4.08, 7.84], [-3.75, -0.07, 8.3], [-7.48, -0.34, 8.29], [-9.19, -3.58, 8.32], [-12.39, -0.73, 8.02], [-4.15, 1.54, 8.67], [-9.34, -0.54, 9.49], [-9.82, -5.16, 9.54], [-9.03, -3.11, 10.27], [-4.53, 5.29, 10.31], [-2.98, 3.04, 10.9], [-11.22, -1.02, 11.1], [-9.79, -4.66, 11.43], [-9.12, -1.35, 11.46], [-3.26, 4.6, 11.46], [-1.68, 0.74, 11.72], [-5.96, 0.94, 12.02], [-9.96, -3.15, 12.51], [-4.95, 4.55, 12.63], [-12.24, -2.04, 13.4], [-9.75, -0.82, 13.51], [-4.27, 1.52, 14.06], [-1.58, 1.75, 14.33], [-4.47, 4.36, 14.54], [-10.59, -2.68, 14.59], [-2.94, 0.65, 14.64], [-8.51, -2.99, 14.85], [-7.32, -0.57, 15.12], [-3.15, 3.69, 15.67], [-10.58, -0.91, 15.78], [-2.94, 1.17, 16.55], [-10.37, -3.43, 16.67], [-6.2, 0.83, 17.22], [-5.01, 3.25, 17.49], [-10.58, -0.39, 17.7], [-2.93, 2.94, 17.74], [-9.05, -4.1, 17.79], [-11.95, -1.49, 18.0], [-9.26, -1.26, 18.27], [-3.77, 1.09, 18.82], [-10.76, -4.18, 18.93], [-6.05, 2.19, 19.71], [-3.56, 3.41, 19.82], [-7.57, -0.61, 20.06], [-11.78, -0.5, 20.64], [-10.26, -4.41, 20.86], [-4.38, 1.59, 20.92], [-3.59, 4.83, 21.06], [-2.3, 1.18, 21.23], [-10.6, -2.87, 21.46], [-8.9, -5.06, 21.95], [-4.17, 3.23, 22.24], [-12.91, -1.15, 22.96], [-4.25, 0.62, 23.0], [-9.28, -1.34, 23.68], [-1.09, 1.05, 23.82], [-4.23, 3.84, 24.2], [-6.25, 0.83, 23.9], [-2.62, 0.07, 23.8], [-5.55, 2.62, 24.6], [-2.92, 3.01, 24.97], [-4.34, 5.32, 25.16], [-3.07, 0.1, 25.46], [-9.43, 0.0, 7.05], [-6.83, 1.48, 7.22], [-8.05, 3.84, 8.0], [-7.9, -2.4, 7.84], [-10.7, -0.07, 8.3], [-0.53, -0.34, 8.29], [-6.67, 2.9, 8.32], [-5.44, -0.73, 8.02], [-11.1, 1.54, 8.67], [-2.38, -0.54, 9.49], [-7.3, 1.32, 9.54], [-6.51, 3.37, 10.27], [-7.06, -1.19, 10.31], [-5.5, -3.44, 10.9], [-4.27, -1.02, 11.1], [-7.27, 1.82, 11.43], [-2.17, -1.35, 11.46], [-5.78, -1.88, 11.46], [-8.64, 0.74, 11.72], [-8.48, -5.54, 12.02], [-7.44, 3.33, 12.51], [-7.47, -1.93, 12.63], [-5.29, -2.04, 13.4], [-2.79, -0.82, 13.51], [-11.22, 1.52, 14.06], [-8.53, 1.75, 14.33], [-6.99, -2.12, 14.54], [-8.07, 3.8, 14.59], [-9.89, 0.65, 14.64], [-5.99, 3.49, 14.85], [-4.8, 5.92, 15.12], [-5.67, -2.79, 15.67], [-3.63, -0.91, 15.78], [-9.89, 1.17, 16.55], [-7.85, 3.05, 16.67], [-8.72, -5.65, 17.22], [-7.53, -3.23, 17.49], [-3.63, -0.39, 17.7], [-5.46, -3.54, 17.74], [-6.53, 2.38, 17.79], [-4.99, -1.49, 18.0], [-2.3, -1.26, 18.27], [-10.73, 1.09, 18.82], [-8.24, 2.3, 18.93], [-8.57, -4.29, 19.71], [-6.08, -3.07, 19.82], [-4.99, 5.65, 20.61], [-4.94, -0.43, 20.62], [-7.76, 2.26, 20.82], [-11.34, 1.6, 20.86], [-6.35, -1.49, 20.8], [-9.23, 1.34, 21.24], [-8.08, 3.82, 21.32], [-6.44, 1.66, 22.01], [-7.1, -3.03, 21.96], [-6.61, -0.85, 22.62], [-11.09, 0.84, 22.86], [-6.53, 4.97, 23.4], [-8.29, 1.17, 24.24], [-6.95, -2.44, 23.84], [-8.57, -5.81, 24.09], [-9.82, 0.24, 24.04], [-8.05, -3.75, 24.35], [-5.43, -3.12, 24.09], [-6.72, -0.9, 25.0], [-11.03, 0.18, 25.32], [-11.54, -1.92, 50.54], [-4.17, 5.4, 50.04], [-5.55, 1.92, 48.55], [-3.16, 3.5, 48.59], [-5.51, 4.38, 48.44], [-3.26, 1.09, 48.58], [-9.24, -5.41, 46.55], [-2.1, 1.84, 46.58], [-4.23, 5.12, 46.52], [-11.44, -2.22, 46.58], [-3.31, -1.36, 44.57], [-0.95, 0.27, 44.57], [-3.25, 1.09, 44.57], [-5.43, 4.3, 44.57], [-11.46, -2.17, 42.57], [-4.28, 5.11, 42.57], [-2.07, 1.88, 42.58], [-9.24, -5.42, 42.57], [-5.53, 1.88, 40.58], [-3.16, 3.51, 40.58], [-5.47, 4.33, 40.58], [-3.22, 1.06, 40.58], [-9.24, -5.41, 38.58], [-2.07, 1.87, 38.58], [-4.28, 5.12, 38.59], [-11.46, -2.18, 38.59], [-3.31, -1.36, 36.6], [-0.95, 0.27, 36.59], [-3.25, 1.09, 36.59], [-5.43, 4.3, 36.59], [-11.46, -2.17, 34.6], [-4.28, 5.11, 34.6], [-2.07, 1.88, 34.61], [-9.24, -5.42, 34.6], [-5.53, 1.88, 32.61], [-3.16, 3.51, 32.61], [-5.47, 4.33, 32.61], [-3.22, 1.06, 32.61], [-9.31, -5.35, 30.59], [-2.13, 1.89, 30.58], [-4.31, 5.18, 30.6], [-11.48, -2.14, 30.62], [-3.26, -1.36, 28.72], [-0.98, 0.36, 28.55], [-3.34, 1.12, 28.61], [-5.38, 4.44, 28.57], [-2.31, 1.87, 26.55], [-9.4, -4.88, 26.68], [-6.81, 1.32, 50.54], [-8.9, 2.15, 50.04], [-10.29, -1.32, 48.55], [-7.9, 0.26, 48.59], [-10.25, 1.14, 48.44], [-8.0, -2.15, 48.58], [-4.5, -2.16, 46.55], [-6.84, -1.4, 46.58], [-8.96, 1.88, 46.52], [-6.71, 1.03, 46.58], [-8.05, -4.6, 44.57], [-5.68, -2.98, 44.57], [-7.99, -2.15, 44.57], [-10.17, 1.06, 44.57], [-6.72, 1.07, 42.57], [-9.02, 1.87, 42.57], [-6.8, -1.36, 42.58], [-4.5, -2.18, 42.57], [-10.27, -1.36, 40.58], [-7.9, 0.27, 40.58], [-10.21, 1.09, 40.58], [-7.95, -2.18, 40.58], [-4.5, -2.17, 38.58], [-6.8, -1.37, 38.58], [-9.02, 1.88, 38.59], [-6.72, 1.07, 38.59], [-8.05, -4.6, 36.6], [-5.68, -2.98, 36.59], [-7.99, -2.15, 36.59], [-10.17, 1.06, 36.59], [-6.72, 1.07, 34.6], [-9.02, 1.87, 34.6], [-6.8, -1.36, 34.61], [-4.5, -2.18, 34.6], [-10.27, -1.36, 32.61], [-7.9, 0.27, 32.61], [-10.21, 1.09, 32.61], [-7.95, -2.18, 32.61], [-4.44, -2.19, 30.71], [-6.71, -1.34, 30.64], [-9.02, 1.84, 30.67], [-6.7, 1.08, 30.63], [-8.06, -4.47, 28.7], [-5.57, -3.07, 28.7], [-7.83, -2.02, 28.58], [-10.28, 1.02, 28.77], [-6.43, -1.56, 26.75], [-4.24, -2.44, 26.8]], "largest_force_eV_per_A": 0.032}, "notes_on_the_results": {"warnings": ["Cu₃NbSe₄'s bare levels, and so the dipole, are those of its partly filled plane, and may be far from a real surface's. So may the line-up, where the crystals hardly bond.", "In r²SCAN's narrower gaps the two crystals' bands overlap, so charge that passes between them may make the offsets too small.", "The joined cell has rearranged, moving an atom of O in ZrMo₂O₈ by 1.5 Å, and another search could end elsewhere.", "The crystals have begun to react or mix, and the values include that. These atoms have lost at least half of their shortest bonds to their own crystal, and are bonded to the other: 1 O of ZrMo₂O₈ (from Zr to Cu).", "Alone, the slab of Cu₃NbSe₄ has rearranged, moving an atom of Cu by 3.9 Å. Its bare levels are that slab's, and the work is measured against it.", "The joined cell is the search's own, and wasn't started again from the lower bare film, so it may not be the lowest. A lower one would have a higher work, and could have another line-up and dipole.", "The comparison with measurements had each search's own bare slabs and joined cell, so it doesn't test a work that is found this way."], "why_null": "Values of interface_dipole_eV that aren't known to be sound are left out."}, "run_times": ["structure search with the learned potential PET-MAD and D3 (228 atoms): 524 s on 16 vCPUs (Intel Xeon).", "r²SCAN+rVV10 potentials and edges of a bulk crystal in our DFT code, 2 runs (8 to 22 atoms): 6 to 9 s each on 16 vCPUs (AMD EPYC).", "HSE06 band edges of a bulk crystal in our DFT code (22 atoms): 20 s on 60 vCPUs (AMD EPYC).", "HSE06 band edges of a bulk crystal in our DFT code (8 atoms): 23 s on 16 vCPUs (AMD EPYC).", "r²SCAN+rVV10 relaxation of a slab in our DFT code, 3 runs (96 to 228 atoms): 54 to 685 s each on 16 vCPUs (AMD EPYC).", "r²SCAN+rVV10 single point of a slab in our DFT code, 3 runs (96 to 228 atoms): 71 to 773 s each on 16 vCPUs (AMD EPYC, Intel Xeon).", "r²SCAN+rVV10 relaxation of the film that starts from the table's slab in our DFT code (96 atoms): 134 s on 16 vCPUs (Intel Xeon).", "r²SCAN+rVV10 single point of the film that starts from the table's slab in our DFT code (96 atoms): 86 s on 16 vCPUs (Intel Xeon).", "HSE06 band edges of ZrMo₂O₈, at listed points and over the zone, in our DFT code (22 atoms): 24 s on 16 vCPUs (AMD EPYC).", "HSE06 band edges of Cu₃NbSe₄, at listed points and over the zone, in our DFT code (8 atoms): 19 s on 16 vCPUs (AMD EPYC)."]}